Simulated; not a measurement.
{"material": "Pbca PdS₂(001) on P4/nmm Ba₂OTe(001)", "family": "junctions of semiconductors and insulators", "design": {"substrate": "Ba2OTe", "film": "PdS2", "fit": 1}, "method": "One abrupt interface between two stoichiometric slabs in vacuum, at 0 K, with the film strained to the substrate. Indices are on the axes of each space group's standard setting. Each crystal was relaxed beforehand in r²SCAN+rVV10 in VASP. The learned potential PET-MAD ranked its faces and endings, and with D3 chose the arrangement, and but for magnetic metals and some other magnets set the film's thinning and inner displacements and each slab's far face, which DFT holds as they are. r²SCAN+rVV10 in our DFT code (PAW, 480 eV, dipole correction) relaxed up to 6 Å on each side of the interface, and the same atoms of each slab alone, for up to three pairs of endings. The values are those of the pair with the highest work of separation less the cost of its two cuts, which is the potential's less what the bare slabs gain in DFT. Band edges are those of the unstrained bulk crystals in HSE06, plus any spin–orbit shift from r²SCAN in VASP, lined up by the atoms' potentials in each slab's middle, and followed to the interface along any field there.", "check_against_measurements": {"summary": "The valence offsets were compared with published measurements on 103 pairs, whatever face was measured, and the conduction offsets on 40, many of them derived from measured gaps. They were 0.91 and 0.93 eV off (root mean square). Half of the valence offsets were within 0.38 eV, but 19 missed by over 1 eV, and the worst by 3.9 eV. Sorted afterwards, those with a face that is said to be made neutral by a partly filled plane, or with a warning of a field, did no better than predicting no change, and those with a gap of over 6 eV were about 1.2 eV off. The work and the dipole are unchecked. About a fifth of the library was added after this comparison: most of its magnets, ordered alloys and semimetals, every crystal of over 24 atoms, and those with Pr, Nd or a noble gas.", "properties": {"valence offset": {"bar": "missed, with a mean error in a change of 0.92 eV, against a bar of 0.35 and 1.76 for predicting no change", "least_change_taken_as_resolved": "0.95 eV"}, "conduction offset": {"bar": "missed, with a mean error in a change of 0.70 eV, against a bar of 0.35 and 1.42 for predicting no change", "least_change_taken_as_resolved": "0.95 eV"}}}, "warnings": ["Nothing tests how far the two crystals would react in time, or whether this interface could be grown. Other faces, endings or oxygen contents can give very different values."], "caution": "Some of these results are doubtful; see the notes after them.", "substrate": {"formula": "Ba2OTe", "space_group": "P4/nmm", "lattice_lengths_A": [5.042, 5.042, 9.982], "face": "(001)", "cells_in_the_ending": 1, "outer_planes_before_relaxing": "Ba, Te at 0.4 Å, O at 2.4 Å", "on_the_relaxed_bare_face": "each element's outermost atom lies at a depth of 0.0 Å for Ba, 0.3 Å for Te and 2.4 Å for O", "hse06_gap_eV": 2.42, "r2scan_rvv10_gap_without_spin_orbit_coupling_eV": 2.1, "spin_orbit_coupling_included": true, "bare_ionisation_energy_eV": 4.44, "bare_electron_affinity_eV": 2.03}, "film": {"formula": "PdS2", "space_group": "Pbca", "lattice_lengths_A": [5.48, 5.559, 7.543], "face": "(001)", "cells_in_the_ending": 1, "outer_planes_before_relaxing": "S₂, Pd₂ at 0.6 Å, S₂ at 1.2 Å", "on_the_relaxed_bare_face": "each element's outermost atom lies at a depth of 0.0 Å for S and 0.6 Å for Pd", "note": "The lattice lengths are the unstrained crystal's, and the bare levels the strained film's.", "hse06_gap_eV": 0.91, "r2scan_rvv10_gap_without_spin_orbit_coupling_eV": 0.12, "spin_orbit_coupling_included": true, "bare_ionisation_energy_eV": 5.4, "bare_electron_affinity_eV": 4.5}, "fit": "4 cells of PdS₂(001) on 5 of Ba₂OTe(001), with [010] along [120], in 127.1 Å² and 224 atoms; the film is strained by +2.9% and +1.4% in the plane and −4.8% along its normal", "values": {"valence_offset_eV": -0.22, "conduction_offset_eV": -1.73, "work_of_separation_J_per_m2": 0.41, "shortest_distance_across_A": 3.32, "interface_dipole_eV": 0.74, "alignment": "staggered (type II), with the lower conduction edge in PdS₂ and the higher valence edge in Ba₂OTe"}, "standard_errors": {}, "definitions": {"valence_offset_eV": "The film's valence edge less the substrate's.", "conduction_offset_eV": "The film's conduction edge less the substrate's.", "work_of_separation_J_per_m2": "The energy to part the interface into two relaxed slabs, with the film still strained.", "shortest_distance_across_A": "The shortest distance between an atom of the substrate and one of the film.", "interface_dipole_eV": "How far joining raises the film's levels against the substrate's, from where a common vacuum level puts them."}, "search": ["the learned potential PET-MAD, with D3's dispersion, relaxed 32 placings, and has a work of separation of 0.47 J/m² for this one", "Ba₂OTe ends, before relaxing and in one cell of its face, in Ba, Te at 0.4 Å, O at 2.4 Å", "PdS₂ ends, before relaxing and in one cell of its face, in S₂, Pd₂ at 0.6 Å, S₂ at 1.2 Å"], "other_endings": [], "bonding": "shortest distance across 3.32 Å (S–Ba, the film's atom first); contacts within 1.17 times their covalent radii and 0.7 Å of both atoms' shortest: S–Ba 6.3 per nm² at 3.32–3.70 Å, Pd–Ba 3.1 per nm² at 3.71–4.00 Å", "structure": {"cell_A": [[5.042, 10.083, 0.0], [-10.083, 5.042, 0.0], [0.0, 0.0, 51.84]], "symbols": "Ba Te O Ba Ba O Te Ba Ba Te O Ba Ba O Te Ba Ba Te O Ba Ba O Te Ba Ba Te O Ba Ba O Te Ba Ba Te O Ba Ba O Te Ba Ba Te O Ba Ba O Te Ba Ba Te O Ba Ba O Te Ba Ba Te O Ba Ba O Te Ba Ba Te O Ba Ba O Te Ba Ba Te O Ba Ba O Te Ba S S Pd Pd S S S S Pd Pd S S S S Pd Pd S S S S Pd Pd S S S S Pd Pd S S S S Pd Pd S S S S Pd Pd S S S S Pd Pd S S S S Pd Pd S S S S Pd Pd S S S S Pd Pd S S S S Pd Pd S S S S Pd Pd S S S S Pd Pd S S S S Pd Pd S S S S Pd Pd S S S S Pd Pd S S S S Pd Pd S S S S Pd Pd S S S S Pd Pd S S S S Pd Pd S S S S Pd Pd S S S S Pd Pd S S S S Pd Pd S S", "substrate_atoms": 80, "positions_from_the_learned_potential_A": [[-5.04, 7.57, 6.57], [-2.52, 5.04, 6.89], [-5.04, 7.57, 8.95], [-5.05, 5.04, 9.85], [-2.53, 7.56, 9.85], [-2.52, 5.04, 10.73], [-5.04, 7.56, 12.82], [-2.52, 5.04, 13.17], [-5.04, 7.56, 16.48], [-2.52, 5.04, 16.84], [-5.04, 7.56, 18.92], [-5.04, 5.04, 19.85], [-2.52, 7.57, 19.86], [-2.52, 5.04, 20.74], [-5.05, 7.57, 22.62], [-2.56, 5.06, 23.19], [-5.04, 12.61, 6.57], [-2.52, 10.09, 6.89], [-5.04, 12.61, 8.95], [-5.05, 10.08, 9.85], [-2.53, 12.6, 9.85], [-2.52, 10.08, 10.73], [-5.04, 12.6, 12.82], [-2.52, 10.08, 13.17], [-5.04, 12.6, 16.48], [-2.52, 10.08, 16.84], [-5.04, 12.6, 18.92], [-5.04, 10.08, 19.86], [-2.52, 12.59, 19.87], [-2.52, 10.09, 20.77], [-5.06, 12.63, 22.67], [-2.53, 10.08, 23.22], [0.0, 2.52, 6.57], [-7.56, 5.04, 6.89], [0.0, 2.53, 8.95], [5.04, 10.08, 9.85], [-7.57, 7.56, 9.85], [-7.56, 5.04, 10.73], [-0.0, 2.52, 12.82], [-7.56, 5.04, 13.17], [-0.0, 2.52, 16.48], [-7.56, 5.04, 16.84], [-0.0, 2.52, 18.92], [-5.04, 15.11, 19.86], [-7.57, 7.56, 19.86], [-7.55, 5.03, 20.74], [0.04, 2.53, 22.71], [-7.54, 5.02, 23.18], [0.0, 7.57, 6.57], [-7.56, 10.09, 6.89], [0.0, 7.57, 8.95], [-0.01, 5.04, 9.85], [2.51, 7.56, 9.85], [2.52, 5.04, 10.73], [-0.0, 7.56, 12.82], [2.52, 5.04, 13.17], [-0.0, 7.56, 16.48], [2.52, 5.04, 16.84], [-0.0, 7.56, 18.92], [-0.0, 5.05, 19.88], [2.52, 7.56, 19.86], [-7.56, 10.09, 20.74], [-0.04, 7.54, 22.69], [-7.52, 10.06, 23.18], [-5.04, 2.52, 6.57], [2.52, 10.09, 6.89], [-5.04, 2.53, 8.95], [-0.01, 10.08, 9.85], [-2.53, 2.52, 9.85], [2.52, 10.08, 10.73], [0.0, 12.6, 12.82], [2.52, 10.08, 13.17], [0.0, 12.6, 16.48], [2.52, 10.08, 16.84], [0.0, 12.6, 18.92], [0.0, 10.09, 19.87], [-2.51, 2.52, 19.86], [2.52, 10.08, 20.72], [-4.98, 2.49, 22.67], [2.53, 10.07, 23.17], [-3.81, 1.97, 45.27], [-1.46, 10.25, 45.27], [-2.98, 8.56, 44.66], [-4.25, 12.35, 44.66], [-4.68, 10.11, 44.13], [-1.99, 11.92, 44.13], [-2.15, 8.87, 41.67], [0.54, 10.67, 41.67], [-5.5, 9.84, 41.11], [-1.72, 11.1, 41.1], [-6.32, 3.25, 40.54], [-3.97, 11.53, 40.53], [-3.8, 2.0, 38.09], [-1.45, 10.28, 38.09], [-2.98, 8.59, 37.52], [-4.24, 12.37, 37.51], [-4.67, 10.13, 36.94], [-1.98, 11.94, 36.94], [-2.15, 8.87, 34.49], [0.54, 10.67, 34.49], [-5.5, 9.84, 33.92], [-1.72, 11.1, 33.92], [-6.32, 3.25, 33.35], [-3.97, 11.53, 33.35], [-3.8, 2.0, 30.9], [-1.45, 10.28, 30.9], [-2.98, 8.59, 30.34], [-4.24, 12.37, 30.34], [-4.67, 10.13, 29.76], [-1.98, 11.94, 29.77], [-2.14, 8.89, 27.28], [0.56, 10.72, 27.32], [-5.47, 9.86, 26.69], [-1.72, 11.14, 26.82], [-6.36, 3.28, 26.18], [-3.94, 11.55, 26.2], [-1.29, 7.01, 45.27], [-3.98, 5.21, 45.27], [-5.5, 3.52, 44.66], [-6.78, 7.31, 44.66], [-7.2, 5.07, 44.13], [-4.51, 6.88, 44.13], [-4.67, 3.83, 41.67], [-1.98, 5.63, 41.67], [-8.02, 4.8, 41.11], [-4.24, 6.06, 41.1], [-3.8, 8.3, 40.54], [-6.49, 6.49, 40.53], [-1.28, 7.04, 38.09], [-3.97, 5.23, 38.09], [-5.5, 3.54, 37.52], [-6.76, 7.32, 37.51], [-7.19, 5.09, 36.94], [-4.5, 6.89, 36.94], [-4.67, 3.82, 34.49], [-1.98, 5.63, 34.49], [-8.02, 4.8, 33.92], [-4.24, 6.06, 33.92], [-3.8, 8.3, 33.35], [-6.49, 6.49, 33.35], [-1.28, 7.04, 30.9], [-3.97, 5.23, 30.9], [-5.5, 3.54, 30.34], [-6.76, 7.33, 30.35], [-7.19, 5.09, 29.77], [-4.51, 6.9, 29.76], [-4.66, 3.88, 27.22], [-2.0, 5.68, 27.22], [-8.01, 4.82, 26.83], [-4.24, 6.11, 26.64], [-3.77, 8.34, 26.05], [-6.51, 6.47, 26.13], [-8.86, 4.49, 45.27], [3.58, 7.73, 45.27], [2.07, 6.04, 44.66], [0.79, 9.83, 44.66], [0.36, 7.59, 44.13], [3.05, 9.4, 44.13], [2.89, 6.35, 41.67], [-4.51, 13.19, 41.67], [-0.46, 7.32, 41.11], [3.33, 8.58, 41.1], [-1.28, 0.73, 40.54], [1.07, 9.01, 40.53], [-8.84, 4.52, 38.09], [3.59, 7.75, 38.09], [2.07, 6.06, 37.52], [0.8, 9.85, 37.51], [0.37, 7.61, 36.94], [3.06, 9.42, 36.94], [2.89, 6.34, 34.49], [-4.5, 13.19, 34.49], [-0.46, 7.32, 33.92], [3.33, 8.58, 33.92], [-1.28, 0.73, 33.35], [1.07, 9.01, 33.35], [-8.84, 4.52, 30.9], [3.59, 7.75, 30.9], [2.06, 6.06, 30.34], [0.81, 9.85, 30.35], [0.38, 7.61, 29.77], [3.06, 9.42, 29.77], [2.91, 6.35, 27.28], [-4.51, 13.21, 27.33], [-0.45, 7.36, 26.69], [3.32, 8.61, 26.79], [-1.29, 0.74, 26.21], [1.08, 9.05, 26.16], [-6.33, 9.54, 45.27], [1.06, 2.69, 45.27], [-0.45, 1.0, 44.66], [-1.73, 4.79, 44.66], [-2.16, 2.55, 44.13], [0.53, 4.36, 44.13], [0.37, 1.31, 41.67], [-7.03, 8.15, 41.67], [-2.98, 2.28, 41.11], [0.81, 3.54, 41.1], [1.24, 5.78, 40.54], [-1.45, 3.97, 40.53], [-6.32, 9.56, 38.09], [1.07, 2.71, 38.09], [-0.46, 1.02, 37.52], [-1.72, 4.8, 37.51], [-2.15, 2.57, 36.94], [0.54, 4.37, 36.94], [0.37, 1.3, 34.49], [-7.02, 8.15, 34.49], [-2.98, 2.28, 33.92], [0.81, 3.54, 33.92], [1.24, 5.78, 33.35], [-1.45, 3.97, 33.35], [-6.32, 9.56, 30.9], [1.07, 2.71, 30.9], [-0.46, 1.02, 30.34], [-1.71, 4.81, 30.34], [-2.15, 2.57, 29.77], [0.53, 4.38, 29.76], [0.38, 1.35, 27.3], [-7.02, 8.19, 27.21], [-2.97, 2.31, 26.73], [0.8, 3.58, 26.71], [1.23, 5.81, 26.16], [-1.44, 3.98, 26.12]], "relaxed_positions_A": [[-5.04, 7.57, 6.57], [-2.52, 5.04, 6.89], [-5.04, 7.57, 8.95], [-5.05, 5.04, 9.85], [-2.53, 7.56, 9.85], [-2.52, 5.04, 10.73], [-5.04, 7.56, 12.82], [-2.52, 5.04, 13.17], [-5.04, 7.56, 16.48], [-2.52, 5.04, 16.84], [-5.04, 7.56, 18.92], [-5.05, 5.04, 19.82], [-2.52, 7.56, 19.83], [-2.53, 5.05, 20.73], [-5.05, 7.57, 22.71], [-2.56, 5.07, 23.15], [-5.04, 12.61, 6.57], [-2.52, 10.09, 6.89], [-5.04, 12.61, 8.95], [-5.05, 10.08, 9.85], [-2.53, 12.6, 9.85], [-2.52, 10.08, 10.73], [-5.04, 12.6, 12.82], [-2.52, 10.08, 13.17], [-5.04, 12.6, 16.48], [-2.52, 10.08, 16.84], [-5.04, 12.6, 18.92], [-5.04, 10.08, 19.82], [-2.52, 12.6, 19.83], [-2.52, 10.08, 20.76], [-5.06, 12.63, 22.73], [-2.52, 10.08, 23.17], [0.0, 2.52, 6.57], [-7.56, 5.04, 6.89], [0.0, 2.53, 8.95], [5.04, 10.08, 9.85], [-7.57, 7.56, 9.85], [-7.56, 5.04, 10.73], [0.0, 2.52, 12.82], [-7.56, 5.04, 13.17], [0.0, 2.52, 16.48], [-7.56, 5.04, 16.84], [0.0, 2.52, 18.92], [-5.05, 15.13, 19.82], [-7.57, 7.57, 19.82], [-7.57, 5.04, 20.73], [0.01, 2.55, 22.79], [-7.59, 5.03, 23.14], [0.0, 7.57, 6.57], [-7.56, 10.09, 6.89], [0.0, 7.57, 8.95], [-0.01, 5.04, 9.85], [2.51, 7.56, 9.85], [2.52, 5.04, 10.73], [0.0, 7.56, 12.82], [2.52, 5.04, 13.17], [0.0, 7.56, 16.48], [2.52, 5.04, 16.84], [0.0, 7.56, 18.92], [-0.0, 5.04, 19.85], [2.52, 7.56, 19.82], [-7.56, 10.09, 20.73], [-0.02, 7.54, 22.77], [-7.51, 10.07, 23.15], [-5.04, 2.52, 6.57], [2.52, 10.09, 6.89], [-5.04, 2.53, 8.95], [-0.01, 10.08, 9.85], [-2.53, 2.52, 9.85], [2.52, 10.08, 10.73], [0.0, 12.6, 12.82], [2.52, 10.08, 13.17], [0.0, 12.6, 16.48], [2.52, 10.08, 16.84], [0.0, 12.6, 18.92], [-0.0, 10.09, 19.83], [-2.52, 2.53, 19.83], [2.52, 10.09, 20.72], [-5.03, 2.51, 22.73], [2.51, 10.1, 23.13], [-3.81, 1.97, 45.24], [-1.46, 10.25, 45.24], [-2.97, 8.56, 44.63], [-4.25, 12.35, 44.63], [-4.68, 10.11, 44.11], [-1.99, 11.92, 44.11], [-2.15, 8.87, 41.64], [0.54, 10.67, 41.65], [-5.5, 9.84, 41.08], [-1.71, 11.1, 41.08], [-6.32, 3.25, 40.51], [-3.97, 11.53, 40.51], [-3.8, 2.0, 38.06], [-1.45, 10.27, 38.06], [-2.98, 8.58, 37.49], [-4.24, 12.36, 37.49], [-4.67, 10.13, 36.92], [-1.98, 11.93, 36.92], [-2.15, 8.86, 34.47], [0.54, 10.67, 34.47], [-5.5, 9.84, 33.9], [-1.71, 11.1, 33.89], [-6.32, 3.25, 33.32], [-3.97, 11.53, 33.32], [-3.8, 2.0, 30.88], [-1.45, 10.27, 30.88], [-2.98, 8.58, 30.29], [-4.24, 12.37, 30.29], [-4.67, 10.13, 29.72], [-1.98, 11.94, 29.73], [-2.14, 8.88, 27.28], [0.57, 10.72, 27.29], [-5.47, 9.86, 26.65], [-1.71, 11.13, 26.79], [-6.34, 3.28, 26.15], [-3.94, 11.54, 26.14], [-1.29, 7.01, 45.24], [-3.98, 5.21, 45.24], [-5.5, 3.52, 44.63], [-6.77, 7.31, 44.63], [-7.2, 5.07, 44.11], [-4.51, 6.88, 44.11], [-4.67, 3.82, 41.64], [-1.98, 5.63, 41.65], [-8.02, 4.8, 41.08], [-4.24, 6.06, 41.08], [-3.8, 8.3, 40.51], [-6.49, 6.49, 40.51], [-1.28, 7.04, 38.06], [-3.97, 5.23, 38.06], [-5.5, 3.54, 37.49], [-6.76, 7.32, 37.49], [-7.19, 5.09, 36.92], [-4.5, 6.89, 36.92], [-4.67, 3.82, 34.47], [-1.98, 5.63, 34.47], [-8.02, 4.8, 33.9], [-4.24, 6.06, 33.89], [-3.8, 8.3, 33.32], [-6.49, 6.49, 33.32], [-1.28, 7.04, 30.88], [-3.97, 5.23, 30.88], [-5.5, 3.54, 30.3], [-6.76, 7.33, 30.3], [-7.19, 5.09, 29.73], [-4.5, 6.9, 29.72], [-4.64, 3.88, 27.22], [-1.99, 5.68, 27.2], [-8.0, 4.81, 26.82], [-4.23, 6.1, 26.63], [-3.77, 8.33, 26.0], [-6.5, 6.48, 26.11], [-8.85, 4.49, 45.24], [3.58, 7.73, 45.24], [2.07, 6.04, 44.63], [0.79, 9.83, 44.63], [0.36, 7.59, 44.11], [3.05, 9.4, 44.11], [2.89, 6.35, 41.64], [-4.51, 13.19, 41.65], [-0.46, 7.32, 41.08], [3.33, 8.58, 41.08], [-1.28, 0.73, 40.51], [1.07, 9.01, 40.51], [-8.84, 4.52, 38.06], [3.59, 7.75, 38.06], [2.07, 6.06, 37.49], [0.8, 9.84, 37.49], [0.37, 7.61, 36.92], [3.06, 9.41, 36.92], [2.89, 6.34, 34.47], [-4.5, 13.19, 34.47], [-0.46, 7.32, 33.9], [3.33, 8.58, 33.89], [-1.28, 0.73, 33.32], [1.07, 9.01, 33.32], [-8.84, 4.52, 30.88], [3.59, 7.75, 30.88], [2.06, 6.06, 30.3], [0.8, 9.85, 30.3], [0.37, 7.61, 29.73], [3.06, 9.42, 29.73], [2.91, 6.35, 27.23], [-4.5, 13.19, 27.3], [-0.46, 7.35, 26.65], [3.32, 8.59, 26.74], [-1.28, 0.73, 26.16], [1.08, 9.04, 26.12], [-6.33, 9.53, 45.24], [1.06, 2.69, 45.24], [-0.45, 1.0, 44.63], [-1.73, 4.79, 44.63], [-2.16, 2.55, 44.11], [0.53, 4.35, 44.11], [0.37, 1.3, 41.64], [-7.03, 8.15, 41.65], [-2.98, 2.28, 41.08], [0.81, 3.54, 41.08], [1.24, 5.77, 40.51], [-1.45, 3.97, 40.51], [-6.32, 9.56, 38.06], [1.07, 2.71, 38.06], [-0.46, 1.02, 37.49], [-1.72, 4.8, 37.49], [-2.15, 2.57, 36.92], [0.54, 4.37, 36.92], [0.37, 1.3, 34.47], [-7.02, 8.15, 34.47], [-2.98, 2.28, 33.9], [0.81, 3.54, 33.89], [1.24, 5.77, 33.32], [-1.45, 3.97, 33.32], [-6.32, 9.56, 30.88], [1.07, 2.71, 30.88], [-0.45, 1.02, 30.3], [-1.72, 4.8, 30.3], [-2.15, 2.57, 29.73], [0.54, 4.38, 29.73], [0.38, 1.34, 27.28], [-7.02, 8.19, 27.19], [-2.96, 2.3, 26.69], [0.81, 3.56, 26.65], [1.23, 5.8, 26.1], [-1.43, 3.98, 26.07]], "largest_force_eV_per_A": 0.021}, "notes_on_the_results": {"warnings": ["Alone, the slab of PdS₂ has states deep in its gap, as a face that isn't fully reconstructed does. Its bare levels, the dipole and the work may therefore be far from a real surface's, and so may the line-up where the crystals hardly bond.", "The joined cell has next to no gap in r²SCAN, so the offsets depend on how the states there are filled."]}, "run_times": ["structure search with the learned potential PET-MAD and D3 (224 atoms): 333 s on 16 vCPUs (AMD EPYC).", "r²SCAN+rVV10 potentials and edges of a bulk crystal in our DFT code, 2 runs (8 to 12 atoms): 5 to 6 s each on 16 vCPUs (AMD EPYC).", "HSE06 band edges of a bulk crystal in our DFT code, 2 runs (8 to 12 atoms): 8 s each on 16 vCPUs (AMD EPYC).", "r²SCAN+rVV10 relaxation of a slab in our DFT code, 3 runs (80 to 224 atoms): 131 to 1,483 s each on 16 vCPUs (Intel Xeon).", "r²SCAN+rVV10 single point of a slab in our DFT code, 3 runs (80 to 224 atoms): 30 to 516 s each on 16 vCPUs (AMD EPYC, Intel Xeon)."]}